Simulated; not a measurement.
{"material": "Fm-3m KCl(100) on P4mm PbTiO₃(100)", "family": "junctions of semiconductors and insulators", "design": {"substrate": "PbTiO3", "film": "KCl", "fit": 1}, "method": "One abrupt interface between two stoichiometric slabs in vacuum, at 0 K, with the film strained to the substrate. Indices are on the axes of each space group's standard setting. Each crystal was relaxed beforehand in r²SCAN+rVV10 in VASP. The learned potential PET-MAD ranked its faces and endings, and with D3 chose the arrangement, and but for magnetic metals and some other magnets set the film's thinning and inner displacements and each slab's far face, which DFT holds as they are. r²SCAN+rVV10 in our DFT code (PAW, 480 eV, dipole correction) relaxed up to 6 Å on each side of the interface, and the same atoms of each slab alone, for up to three pairs of endings. The values are those of the pair with the highest work of separation less the cost of its two cuts, which is the potential's less what the bare slabs gain in DFT. Band edges are those of the unstrained bulk crystals in HSE06, plus any spin–orbit shift from r²SCAN in VASP, lined up by the atoms' potentials in each slab's middle, and followed to the interface along any field there.", "check_against_measurements": {"summary": "The valence offsets were compared with published measurements on 103 pairs, whatever face was measured, and the conduction offsets on 40, many of them derived from measured gaps. They were 0.91 and 0.93 eV off (root mean square). Half of the valence offsets were within 0.38 eV, but 19 missed by over 1 eV, and the worst by 3.9 eV. Sorted afterwards, those with a face that is said to be made neutral by a partly filled plane, or with a warning of a field, did no better than predicting no change, and those with a gap of over 6 eV were about 1.2 eV off. The work and the dipole are unchecked. About a fifth of the library was added after this comparison: most of its magnets, ordered alloys and semimetals, every crystal of over 24 atoms, and those with Pr, Nd or a noble gas.", "properties": {"valence offset": {"bar": "missed, with a mean error in a change of 0.92 eV, against a bar of 0.35 and 1.76 for predicting no change", "least_change_taken_as_resolved": "0.95 eV"}, "conduction offset": {"bar": "missed, with a mean error in a change of 0.70 eV, against a bar of 0.35 and 1.42 for predicting no change", "least_change_taken_as_resolved": "0.95 eV"}}}, "known_limit": "Our DFT code often warns that a k-mesh, which is shifted off Γ, lacks the crystal's symmetry. For 107 bulk crystals with that warning, the HSE06 gaps were within 0.1 eV of VASP's. Its effect on the slabs is untested.", "warnings": ["Nothing tests how far the two crystals would react in time, or whether this interface could be grown. Other faces, endings or oxygen contents can give very different values."], "substrate": {"formula": "PbTiO3", "space_group": "P4mm", "lattice_lengths_A": [3.895, 3.895, 4.133], "face": "(100)", "cells_in_the_ending": 1, "outer_planes_before_relaxing": "TiO₂, PbO at 1.9 Å", "on_the_relaxed_bare_face": "each element's outermost atom lies at a depth of 0.0 Å for O, 0.2 Å for Ti and 1.8 Å for Pb", "hse06_gap_eV": 2.86, "r2scan_rvv10_gap_without_spin_orbit_coupling_eV": 2.0, "spin_orbit_coupling_included": true, "bare_ionisation_energy_eV": 6.14, "bare_electron_affinity_eV": 3.29}, "film": {"formula": "KCl", "space_group": "Fm-3m", "lattice_lengths_A": [6.24, 6.24, 6.24], "face": "(100)", "cells_in_the_ending": 1, "outer_planes_before_relaxing": "KCl, KCl at 3.1 Å", "on_the_relaxed_bare_face": "each element's outermost atom lies at a depth of 0.0 Å for Cl and 0.0 Å for K", "note": "The lattice lengths are the unstrained crystal's, and the bare levels the strained film's.", "hse06_gap_eV": 6.59, "r2scan_rvv10_gap_without_spin_orbit_coupling_eV": 5.81, "spin_orbit_coupling_included": false, "bare_ionisation_energy_eV": 7.17, "bare_electron_affinity_eV": 0.58}, "fit": "4 cells of KCl(100) on 5 of PbTiO₃(100), with [01-1] along [02-1], in 80.5 Å² and 173 atoms; the film is strained by +4.7% and −1.3% in the plane and −0.2% along its normal", "values": {"valence_offset_eV": -1.53, "conduction_offset_eV": 2.21, "work_of_separation_J_per_m2": 0.41, "shortest_distance_across_A": 2.59, "interface_dipole_eV": -0.5, "alignment": "straddling (type I), with the lower conduction edge in PbTiO₃ and the higher valence edge in PbTiO₃"}, "standard_errors": {}, "definitions": {"valence_offset_eV": "The film's valence edge less the substrate's.", "conduction_offset_eV": "The film's conduction edge less the substrate's.", "work_of_separation_J_per_m2": "The energy to part the interface into two relaxed slabs, with the film still strained.", "shortest_distance_across_A": "The shortest distance between an atom of the substrate and one of the film.", "interface_dipole_eV": "How far joining raises the film's levels against the substrate's, from where a common vacuum level puts them."}, "search": ["the learned potential PET-MAD, with D3's dispersion, relaxed 32 placings of 2 pairs of endings, and has a work of separation of 0.44 J/m² for this one", "PbTiO₃ ends, before relaxing and in one cell of its face, in TiO₂, PbO at 1.9 Å", "KCl ends, before relaxing and in one cell of its face, in KCl, KCl at 3.1 Å"], "other_endings": ["in the same DFT with PbTiO₃ ending in PbO, TiO₂ at 1.9 Å, which ranks 0.15 J/m² behind: valence offset −2.09 eV, conduction offset +1.65 eV, dipole −0.04 eV and work of separation 0.27 J/m², with a bare ionisation energy of 5.13 eV for PbTiO₃ and Cl–Pb nearest across (its joined cell's furthest atom, of Pb, moved 0.33 Å)"], "bonding": "shortest distance across 2.59 Å (Cl–Ti, the film's atom first); contacts within 1.17 times their covalent radii and 0.7 Å of both atoms' shortest: Cl–Ti 2.5 per nm² at 2.59–2.71 Å, K–O 6.2 per nm² at 2.82–3.08 Å, K–Ti 3.7 per nm² at 3.28–3.48 Å", "structure": {"cell_A": [[-7.791, 4.133, 0.0], [-3.895, -8.266, 0.0], [0.0, 0.0, 50.4]], "symbols": "Pb O Ti O O Pb O Ti O O Pb O Ti O O Pb O Ti O O Pb O Ti O O Pb O Ti O O Pb O Ti O O Pb O Ti O O Pb O Ti O O Pb O Ti O O Pb O Ti O O Pb O Ti O O Pb O Ti O O Pb O Ti O O Pb O Ti O O Pb O Ti O O Pb O Ti O O Pb O Ti O O Pb O Ti O O Pb O Ti O O Pb O Ti O O Pb O Ti O O Pb O Ti O O Pb O Ti O O Pb O Ti O O K Cl K Cl K Cl K Cl K Cl K Cl K Cl K Cl K Cl K Cl K Cl K Cl K Cl K Cl K Cl K Cl K Cl K Cl K Cl K Cl K Cl K Cl K Cl K Cl", "substrate_atoms": 125, "positions_from_the_learned_potential_A": [[-7.78, -4.31, 7.29], [-5.85, -1.55, 7.28], [-5.84, -1.92, 9.13], [-5.85, -3.69, 9.14], [-7.79, -1.55, 9.16], [-7.78, -4.15, 11.16], [-5.85, -1.57, 11.13], [-5.84, -1.9, 13.07], [-5.84, -3.69, 13.07], [-7.79, -1.59, 13.07], [-7.79, -4.12, 15.01], [-5.84, -1.59, 15.01], [-5.84, -1.9, 16.96], [-5.84, -3.69, 16.96], [-7.79, -1.59, 16.96], [-7.79, -4.12, 18.91], [-5.84, -1.59, 18.91], [-5.83, -1.88, 20.88], [-5.88, -3.66, 20.89], [-7.8, -1.6, 20.86], [-7.72, -4.0, 22.64], [-5.88, -1.65, 22.88], [-5.85, -2.14, 24.76], [-5.82, -3.89, 24.56], [-7.76, -1.66, 24.9], [-7.78, -0.17, 7.29], [-5.85, 2.58, 7.28], [-5.84, 2.21, 9.13], [-5.85, 0.44, 9.14], [-7.79, 2.58, 9.16], [-7.78, -0.01, 11.16], [-5.85, 2.56, 11.13], [-5.84, 2.23, 13.07], [-5.84, 0.44, 13.07], [-7.79, 2.54, 13.07], [-7.79, 0.02, 15.01], [-5.84, 2.54, 15.01], [-5.84, 2.23, 16.96], [-5.84, 0.44, 16.96], [-7.79, 2.54, 16.96], [-7.79, 0.02, 18.91], [-5.84, 2.54, 18.91], [-5.84, 2.19, 20.81], [-5.83, 0.44, 20.85], [-7.78, 2.57, 20.88], [-7.78, 0.05, 23.23], [-5.76, 2.61, 22.75], [-5.79, 2.43, 24.55], [-5.92, 0.65, 24.76], [-7.77, 2.63, 24.56], [-3.89, -4.31, 7.29], [-1.95, -1.55, 7.28], [-1.94, -1.92, 9.13], [-1.95, -3.69, 9.14], [-3.9, -1.55, 9.16], [-3.89, -4.15, 11.16], [-1.95, -1.57, 11.13], [-1.95, -1.9, 13.07], [-1.95, -3.69, 13.07], [-3.9, -1.59, 13.07], [-3.9, -4.12, 15.01], [-1.95, -1.59, 15.01], [-1.95, -1.9, 16.96], [-1.95, -3.69, 16.96], [-3.9, -1.59, 16.96], [-3.9, -4.12, 18.91], [-1.95, -1.59, 18.91], [-1.99, -1.92, 20.83], [-1.96, -3.69, 20.87], [-3.91, -1.62, 20.82], [-3.7, -4.03, 23.17], [-2.03, -1.54, 22.76], [-1.8, -1.65, 24.56], [-1.92, -3.45, 24.78], [-4.03, -1.65, 24.87], [-3.89, -0.17, 7.29], [-5.85, -5.68, 7.28], [-5.84, -6.05, 9.13], [-1.95, 0.44, 9.14], [-7.79, -5.69, 9.16], [-3.89, -0.01, 11.16], [-5.85, -5.71, 11.13], [-5.84, -6.04, 13.07], [-1.95, 0.44, 13.07], [-7.79, -5.72, 13.07], [-3.9, 0.02, 15.01], [-5.84, -5.72, 15.01], [-5.84, -6.04, 16.96], [-1.95, 0.44, 16.96], [-7.79, -5.72, 16.96], [-3.9, 0.02, 18.91], [-5.84, -5.72, 18.91], [-5.81, -6.06, 20.79], [-1.91, 0.44, 20.78], [-7.79, -5.69, 20.81], [-4.08, 0.04, 23.14], [-5.88, -5.9, 22.75], [-5.9, -6.05, 24.53], [-2.02, 0.41, 24.8], [-7.77, -5.74, 24.8], [-7.78, 3.96, 7.29], [-9.74, -1.55, 7.28], [-9.73, -1.92, 9.13], [-9.74, -3.69, 9.14], [-3.9, -5.69, 9.16], [-7.78, 4.12, 11.16], [-9.74, -1.57, 11.13], [-9.74, -1.9, 13.07], [-9.74, -3.69, 13.07], [-3.9, -5.72, 13.07], [-3.9, -8.25, 15.01], [-9.74, -1.59, 15.01], [-9.74, -1.9, 16.96], [-9.74, -3.69, 16.96], [-3.9, -5.72, 16.96], [-3.9, -8.25, 18.91], [-9.74, -1.59, 18.91], [-9.71, -1.83, 20.87], [-9.73, -3.62, 20.88], [-3.89, -5.74, 20.85], [-3.87, -8.11, 22.63], [-9.74, -1.69, 22.96], [-9.75, -2.02, 24.85], [-9.7, -3.76, 24.98], [-3.93, -5.83, 24.85], [-9.79, -1.14, 43.09], [-8.81, -4.24, 43.12], [-8.81, -4.24, 40.01], [-9.78, -1.14, 40.01], [-9.79, -1.15, 36.89], [-8.81, -4.25, 36.89], [-8.81, -4.25, 33.78], [-9.79, -1.15, 33.78], [-9.77, -1.18, 30.65], [-8.8, -4.22, 30.66], [-8.62, -4.35, 27.53], [-9.78, -1.41, 27.36], [-5.89, -3.21, 43.09], [-4.92, -6.31, 43.12], [-4.91, -6.31, 40.01], [-5.89, -3.21, 40.01], [-5.89, -3.21, 36.89], [-4.92, -6.31, 36.89], [-4.92, -6.31, 33.78], [-5.89, -3.21, 33.78], [-5.91, -3.16, 30.64], [-4.91, -6.27, 30.65], [-4.82, -6.64, 27.59], [-5.96, -2.75, 27.38], [-7.84, 2.99, 43.09], [-6.87, -0.11, 43.12], [-6.86, -0.11, 40.01], [-7.83, 2.99, 40.01], [-7.84, 2.99, 36.89], [-6.86, -0.11, 36.89], [-6.86, -0.11, 33.78], [-7.84, 2.99, 33.78], [-7.82, 2.96, 30.71], [-6.9, -0.12, 30.64], [-6.97, 0.09, 27.34], [-7.92, 2.9, 27.68], [-3.94, 0.92, 43.09], [-2.97, -2.18, 43.12], [-2.96, -2.17, 40.01], [-3.94, 0.92, 40.01], [-3.94, 0.92, 36.89], [-2.97, -2.18, 36.89], [-2.97, -2.18, 33.78], [-3.94, 0.92, 33.78], [-3.96, 0.92, 30.74], [-2.97, -2.24, 30.68], [-3.1, -2.08, 27.62], [-3.92, 0.96, 27.79]], "relaxed_positions_A": [[-7.78, -4.31, 7.29], [-5.85, -1.55, 7.28], [-5.84, -1.92, 9.13], [-5.85, -3.69, 9.14], [-7.79, -1.55, 9.16], [-7.78, -4.15, 11.16], [-5.85, -1.57, 11.13], [-5.84, -1.9, 13.07], [-5.84, -3.69, 13.07], [-7.79, -1.59, 13.07], [-7.79, -4.12, 15.01], [-5.84, -1.59, 15.01], [-5.84, -1.9, 16.96], [-5.84, -3.69, 16.96], [-7.79, -1.59, 16.96], [-7.79, -4.12, 18.91], [-5.84, -1.59, 18.91], [-5.83, -1.89, 20.87], [-5.88, -3.67, 20.89], [-7.8, -1.6, 20.86], [-7.72, -4.0, 22.68], [-5.88, -1.64, 22.88], [-5.85, -2.13, 24.75], [-5.82, -3.87, 24.55], [-7.77, -1.65, 24.89], [-7.78, -0.17, 7.29], [-5.85, 2.58, 7.28], [-5.84, 2.21, 9.13], [-5.85, 0.44, 9.14], [-7.79, 2.58, 9.16], [-7.78, -0.01, 11.16], [-5.85, 2.56, 11.13], [-5.84, 2.23, 13.07], [-5.84, 0.44, 13.07], [-7.79, 2.54, 13.07], [-7.79, 0.02, 15.01], [-5.84, 2.54, 15.01], [-5.84, 2.23, 16.96], [-5.84, 0.44, 16.96], [-7.79, 2.54, 16.96], [-7.79, 0.02, 18.91], [-5.84, 2.54, 18.91], [-5.84, 2.19, 20.81], [-5.84, 0.44, 20.86], [-7.78, 2.56, 20.88], [-7.77, 0.04, 23.18], [-5.76, 2.61, 22.76], [-5.78, 2.41, 24.56], [-5.92, 0.64, 24.76], [-7.77, 2.63, 24.56], [-3.89, -4.31, 7.29], [-1.95, -1.55, 7.28], [-1.94, -1.92, 9.13], [-1.95, -3.69, 9.14], [-3.9, -1.55, 9.16], [-3.89, -4.15, 11.16], [-1.95, -1.57, 11.13], [-1.95, -1.9, 13.07], [-1.95, -3.69, 13.07], [-3.9, -1.59, 13.07], [-3.9, -4.12, 15.01], [-1.95, -1.59, 15.01], [-1.95, -1.9, 16.96], [-1.95, -3.69, 16.96], [-3.9, -1.59, 16.96], [-3.9, -4.12, 18.91], [-1.95, -1.59, 18.91], [-1.98, -1.92, 20.82], [-1.95, -3.69, 20.87], [-3.91, -1.61, 20.82], [-3.72, -4.03, 23.15], [-2.03, -1.54, 22.77], [-1.8, -1.67, 24.56], [-1.92, -3.46, 24.77], [-4.02, -1.65, 24.86], [-3.89, -0.17, 7.29], [-5.85, -5.68, 7.28], [-5.84, -6.05, 9.13], [-1.95, 0.44, 9.14], [-7.79, -5.69, 9.16], [-3.89, -0.01, 11.16], [-5.85, -5.71, 11.13], [-5.84, -6.04, 13.07], [-1.95, 0.44, 13.07], [-7.79, -5.72, 13.07], [-3.9, 0.02, 15.01], [-5.84, -5.72, 15.01], [-5.84, -6.04, 16.96], [-1.95, 0.44, 16.96], [-7.79, -5.72, 16.96], [-3.9, 0.02, 18.91], [-5.84, -5.72, 18.91], [-5.82, -6.06, 20.8], [-1.91, 0.44, 20.78], [-7.79, -5.7, 20.82], [-4.06, 0.04, 23.12], [-5.88, -5.89, 22.76], [-5.89, -6.05, 24.54], [-2.02, 0.42, 24.8], [-7.78, -5.72, 24.8], [-7.78, 3.96, 7.29], [-9.74, -1.55, 7.28], [-9.73, -1.92, 9.13], [-9.74, -3.69, 9.14], [-3.9, -5.69, 9.16], [-7.78, 4.12, 11.16], [-9.74, -1.57, 11.13], [-9.74, -1.9, 13.07], [-9.74, -3.69, 13.07], [-3.9, -5.72, 13.07], [-3.9, -8.25, 15.01], [-9.74, -1.59, 15.01], [-9.74, -1.9, 16.96], [-9.74, -3.69, 16.96], [-3.9, -5.72, 16.96], [-3.9, -8.25, 18.91], [-9.74, -1.59, 18.91], [-9.71, -1.84, 20.87], [-9.73, -3.63, 20.87], [-3.89, -5.74, 20.86], [-3.87, -8.11, 22.66], [-9.74, -1.69, 22.95], [-9.75, -2.0, 24.84], [-9.71, -3.74, 24.97], [-3.94, -5.81, 24.85], [-9.79, -1.14, 43.08], [-8.82, -4.24, 43.11], [-8.81, -4.24, 40.0], [-9.79, -1.14, 40.0], [-9.79, -1.15, 36.88], [-8.82, -4.24, 36.88], [-8.82, -4.24, 33.77], [-9.79, -1.15, 33.77], [-9.77, -1.17, 30.63], [-8.81, -4.21, 30.65], [-8.62, -4.34, 27.51], [-9.78, -1.4, 27.36], [-5.9, -3.21, 43.08], [-4.92, -6.31, 43.11], [-4.91, -6.3, 40.0], [-5.89, -3.21, 40.0], [-5.89, -3.21, 36.88], [-4.92, -6.31, 36.88], [-4.92, -6.31, 33.77], [-5.89, -3.21, 33.77], [-5.91, -3.16, 30.62], [-4.91, -6.27, 30.64], [-4.82, -6.65, 27.58], [-5.97, -2.77, 27.38], [-7.84, 2.99, 43.08], [-6.87, -0.11, 43.11], [-6.86, -0.1, 40.0], [-7.84, 2.99, 40.0], [-7.84, 2.99, 36.88], [-6.87, -0.11, 36.88], [-6.87, -0.11, 33.77], [-7.84, 2.99, 33.77], [-7.83, 2.96, 30.7], [-6.89, -0.12, 30.63], [-6.98, 0.08, 27.31], [-7.9, 2.9, 27.68], [-3.95, 0.93, 43.08], [-2.98, -2.17, 43.11], [-2.97, -2.17, 40.0], [-3.94, 0.93, 40.0], [-3.95, 0.92, 36.88], [-2.97, -2.18, 36.88], [-2.97, -2.18, 33.77], [-3.95, 0.92, 33.77], [-3.96, 0.92, 30.72], [-2.97, -2.24, 30.67], [-3.1, -2.1, 27.59], [-3.92, 0.96, 27.77]], "largest_force_eV_per_A": 0.031}, "run_times": ["structure search with the learned potential PET-MAD and D3 (173 atoms): 391 s on 16 vCPUs (AMD EPYC).", "r²SCAN+rVV10 potentials and edges of a bulk crystal in our DFT code, 2 runs (2 to 5 atoms): 4 to 8 s each on 16 vCPUs (AMD EPYC).", "HSE06 band edges of a bulk crystal in our DFT code, 2 runs (2 to 5 atoms): 7 to 10 s each on 16 vCPUs (AMD EPYC).", "r²SCAN+rVV10 relaxation of a slab in our DFT code, 5 runs (48 to 173 atoms): 17 to 183 s each on 16 vCPUs (AMD EPYC, Intel Xeon).", "r²SCAN+rVV10 single point of a slab in our DFT code, 5 runs (48 to 173 atoms): 17 to 208 s each on 16 vCPUs (AMD EPYC, Intel Xeon)."]}